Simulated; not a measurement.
{"reaction": "Cu(Me-amd) + Si2H6 → CuH + CH3NC(CH3)N(CH3)SiH2SiH3", "what": "Exchange of ligands in the gas: Me-amd on Cu changes places with H on the Si of Si2H6.", "abbreviations": {"Me-amd": "N,N'-dimethylacetamidinate, C4H9N2"}, "about": "One reaction of two uncharged molecules in the gas. The first is a precursor for atomic layer or chemical vapour deposition, a fragment of one or the product of its earlier exchanges, and the other a co-reactant, etchant, by-product or radical that it may meet. Such reactions run where doses overlap, and are only analogues of those on a surface. The reaction was listed by rule, so the same pair may react faster in another way, and its molecules may never have been made. Each is taken as a monomer, though some, such as BH3 and many of Al's, dimerise. Formulas show which atoms are joined, and no multiple bonds.", "method": {"program": "PySCF 2.15.1, in Gaussian basis sets with density fitting. Elements beyond Kr have scalar-relativistic core potentials, and lighter ones no relativity.", "search": "The learned potential OrbMol-v2 searched each molecule's shapes, conformers and spins. It sought the path from random guesses with the bonds half made, and by drawing the free molecules together, and followed each saddle down on both sides. Isomers of one complex are taken to interconvert freely.", "structures": "The lowest few forms of each molecule and the lowest path's saddles were relaxed in ωB97X-D3(BJ), in def2-TZVP with def2-SVP on C and H. So were that path's intermediates, and the reactants' complex and the deepest one where the potential binds them by over 34 kJ/mol, in one whole spin. That functional also gave the harmonic vibrations (by finite differences), the dipoles, the Mayer bond orders and the Hirshfeld charges, whose free atoms are spherical, spin-restricted Hartree–Fock ones.", "energies": "Single points on those structures in def2-TZVPD, with no counterpoise correction. ωB97M-V is the main method, and each molecule has the spin that is lowest in it. Open shells are unrestricted, and so is a singlet saddle, pair's complex or molecule with a partly filled d shell, where ωB97X-D3(BJ) finds that lower. Those states were tested for stability only in that functional, from which the others start. The d⁰ molecules of Cr, Ru and Os were tested too, unless a doubt says otherwise, but are taken as open shells only where all four functionals prefer that by 8 kJ/mol or more, since exact exchange favours it. Other singlet molecules are restricted and untested. r²SCAN has no exact exchange, and usually puts barriers too low. Spin–orbit coupling is left out, but for the levels of free O, OH and halogen atoms, which are from separate first-order PBE0 runs in our DFT code.", "CCSD(T)": "On restricted Hartree–Fock orbitals with a frozen core, in def2-TZVPP, plus MP2's change on going to def2-QZVPP. It isn't extrapolated to a complete basis. Transition metals' outer s and p shells, and the d shells of Ga to Br and In to I, are correlated in these valence bases with no counterpoise correction, which overbinds their saddles and complexes (by up to 26 kJ/mol, or 39%, in a few tests in MP2).", "thermal_terms": "Ideal gases at 1 bar, of rigid rotors with unscaled harmonic vibrations, each in one conformer. The entropy of modes under about 100 cm⁻¹ is damped by Grimme's formula. All the methods share these terms.", "rates": "Transition-state theory from the free reactants over each saddle, with Eckart's tunnelling. That is in series with their meeting, as hard spheres 5 Å across, and with the products' parting, by detailed balance with such a meeting (or for a single product, with its falling apart at kT/h). They're forward rates, in the limit of high pressure, with any complex in a steady state. An error of 10 kJ/mol changes one eightfold at 300 °C. The shared entropies' error can be tenfold too, and isn't in the spread."}, "known_errors": ["Against measurements on small molecules, ωB97M-V missed three of our five marks. Its reaction enthalpies are off by 7 kJ/mol on average (8%) in 27 cases with no transition metal, which passed, and by 20 (24%) in 14 with one, which missed. Its 16 rates of abstraction are off threefold on average, which passed. Its 12 other rates are off twentyfold, and their changes between like cases by 106%, which missed. The worst are its only two of transition metals: Ti(NMe2)4 with NH3 is ten million times too slow, for no known reason, and Fe(CO)4 with H2, which changes spin, 20,000 times too fast. Its 20 activation energies are off by 7 kJ/mol (42%), which missed. In that order CCSD(T), which lacks that Ti case, is off by 6%, 16%, elevenfold, eightfold and 21%. Four more cases have no calculated rate. Nearly all the rates are of silanes and germanes, and none is of Mo, W, Ru, Rh or Ir, nor of an exchange between centres, a silylation, an addition to an oxo or a transfer of O.", "In 47 random cases with a rate, most of them small, a separate search from other random starts gave one over ten times higher in 1 (2%), by 300,000 times, and over ten times lower in 2.", "DFT refines only the potential's lowest saddle for a stage, unless that fails. "], "molecules": {"Cu(Me-amd)": {"spin": "singlet", "reacting_bonds": ["Cu–N 2.03 Å, order 0.47; summed over that group's 2 donor atoms, 0.94"], "charges_e": ["Cu +0.38"], "dipole_D": 0.59, "symmetry_number": 1}, "Si2H6": {"spin": "singlet", "reacting_bonds": ["Si–H 1.49 Å, order 0.95"], "charges_e": ["Si +0.20"], "dipole_D": 0.0, "symmetry_number": 6}, "CuH": {"spin": "singlet", "reacting_bonds": ["Cu–H 1.49 Å, order 1.02"], "charges_e": ["Cu +0.20"], "dipole_D": 3.02, "symmetry_number": 1}, "CH3NC(CH3)N(CH3)SiH2SiH3": {"spin": "singlet", "reacting_bonds": ["Si–N 1.77 Å, order 0.96; summed over that group's 2 donor atoms, 1.12"], "charges_e": ["Si +0.25"], "dipole_D": 3.74, "symmetry_number": 1}}, "reaction_enthalpy_at_298_K_kJ_mol": {"ωB97M-V": -13.9, "PW6B95-D3(BJ)": -11.4, "PBE0-D3(BJ)": -13.0, "r²SCAN-D4": -8.6, "CCSD(T)": 2.6, "range": "16.5 kJ/mol, 167% of their mean size", "signs": "differ"}, "of_which_zero_point_kJ_mol": -0.5, "reaction_entropy_at_298_K_J_mol_K": -22.0, "ωB97M-V_reaction_free_energy_at_1_bar_kJ_mol": {"100 °C": -5.2, "200 °C": -2.3, "300 °C": 0.6, "400 °C": 3.5}, "paths": [{"whole_spin": "singlet", "tries": 64, "path": "The lowest found. A lower one may exist.", "stages": [{"saddle_between": "the reactants' complex and the products' complex, by descents on the potential, whose saddle is like this one", "imaginary_mode_cm-1": "124i", "enthalpy_over_the_free_reactants_at_298_K_kJ_mol": {"ωB97M-V": -66.5, "PW6B95-D3(BJ)": -74.9, "PBE0-D3(BJ)": -84.5, "r²SCAN-D4": -104.8, "range": "38.3 kJ/mol, 46% of their mean size", "signs": "agree"}, "of_which_zero_point_kJ_mol": 12.2, "entropy_at_298_K_J_mol_K": -203.1, "parting": ["Cu–N 1.93 Å, order 0.56", "Si–H 1.59 Å, order 0.68"], "forming": ["Cu–H 1.80 Å, order 0.28", "Si–N 1.98 Å, order 0.68"], "other_bonds_between_the_two": ["Cu–Si 2.34 Å, order 0.45", "Cu–H 1.71 Å, order 0.32", "Cu–Si 2.46 Å, order 0.32"], "charge_on_the_first_reactants_atoms_e": 0.27, "structure_Å": "Cu 0.00 0.00 0.00; C -0.82 -1.12 2.67; H -1.91 -1.19 2.86; H -0.31 -1.80 3.37; H -0.52 -0.10 2.94; N -0.47 -1.37 1.28; C -0.62 -2.56 0.75; C -1.16 -3.71 1.58; H -1.84 -4.34 0.98; H -0.34 -4.35 1.93; H -1.71 -3.35 2.46; N -0.28 -2.79 -0.54; C -0.23 -4.19 -0.96; H -1.22 -4.65 -1.06; H 0.26 -4.24 -1.94; H 0.37 -4.80 -0.27; Si 1.79 -0.10 -1.50; H 3.02 -0.69 -0.92; H 2.16 0.81 -2.61; H 1.37 0.95 -0.39; Si -0.10 -1.45 -1.98; H 0.35 -2.61 -2.82; H -0.48 -0.60 -3.19; H -1.21 -0.64 -1.17"}], "lowest_complexes_found": [{"what": "the products' complex", "enthalpy_over_the_free_reactants_at_298_K_kJ_mol": {"ωB97M-V": -141.1, "PW6B95-D3(BJ)": -142.9, "PBE0-D3(BJ)": -151.9, "r²SCAN-D4": -178.4, "range": "37.3 kJ/mol, 24% of their mean size", "signs": "agree"}, "entropy_at_298_K_J_mol_K": -178.2, "parting": ["Cu–N 1.95 Å, order 0.49", "Si–H 3.42 Å, order 0.00"], "forming": ["Cu–H 1.52 Å, order 0.94", "Si–N 1.79 Å, order 0.94"], "other_bonds_between_the_two": ["Cu–Si 2.79 Å, order 0.15", "Cu–Si 2.60 Å, order 0.15"], "charge_on_the_first_reactants_atoms_e": 0.23}, {"what": "the reactants' complex", "enthalpy_over_the_free_reactants_at_298_K_kJ_mol": {"ωB97M-V": -100.0, "PW6B95-D3(BJ)": -101.2, "PBE0-D3(BJ)": -111.9, "r²SCAN-D4": -155.7, "range": "55.7 kJ/mol, 48% of their mean size", "signs": "agree"}, "entropy_at_298_K_J_mol_K": -161.7, "parting": ["Cu–N 1.99 Å, order 0.53; summed over that group's 2 donor atoms, 1.06", "Si–H 1.49 Å, order 0.93"], "forming": ["Cu–H 2.87 Å, order 0.00", "Si–N 3.41 Å, order 0.03; summed over that group's 2 donor atoms, 0.07"], "other_bonds_between_the_two": ["Cu–Si 2.27 Å, order 0.67", "Cu–Si 2.24 Å, order 0.67"], "charge_on_the_first_reactants_atoms_e": 0.11}]}], "rates": {"°C": [100, 200, 300, 400], "log10_rate_constant_cm3_per_molecule_and_s": {"ωB97M-V": [-9.6, -9.9, -10.7, -11.5], "PW6B95-D3(BJ)": [-9.6, -9.8, -10.2, -10.9], "PBE0-D3(BJ)": [-9.6, -9.7, -9.8, -10.3], "r²SCAN-D4": [-9.8, -9.9, -10.0, -10.1], "range": [0.2, 0.2, 0.9, 1.4]}, "ωB97M-V_log10_chance_per_collision": [-0.1, -0.5, -1.3, -2.1], "ωB97M-V_limited_at_300_°C_by": "a saddle", "ωB97M-V_tunnelling_factor_at_the_highest_saddle": [1.0, 1.0, 1.0, 1.0]}, "doubts": ["Some of these results are doubtful; see the notes after them."], "notes_on_the_results": {"doubts": ["Its highest saddle lies below the free reactants in electronic energy, where transition-state theory overstates the rate. No barrier was sought on the way into the complex before it.", "At 100 °C and 1 bar a complex's free energy in ωB97M-V is 69 kJ/mol under both the free reactants' and the products'. So once collisions have cooled it the pair can be held there, and the products may come far more slowly than this rate, which counts only free reactants."]}, "run_times": ["search over shapes, conformers and spins, with the learned potential OrbMol-v2, 4 runs (2 to 22 atoms): 10 to 92 s each on 4 vCPUs (AMD EPYC, Intel Xeon).", "ωB97X-D3(BJ) relaxations and vibrations, and single points in four functionals, in PySCF, 2 runs (16 to 22 atoms): 1,085 to 1,757 s each on 8 vCPUs (AMD EPYC).", "ωB97X-D3(BJ) relaxations and vibrations, and single points in four functionals, in PySCF (8 atoms): 60 s on 4 vCPUs (AMD EPYC).", "ωB97X-D3(BJ) relaxations and vibrations, and single points in four functionals, in PySCF (2 atoms): 14 s on 16 vCPUs (AMD EPYC).", "search for a reaction's path, with the learned potential OrbMol-v2 (24 atoms): 1,045 s on 16 vCPUs (AMD EPYC).", "ωB97X-D3(BJ) saddle search and vibrations, and single points in four functionals, in PySCF (24 atoms): 1,485 s on 16 vCPUs (AMD EPYC).", "ωB97X-D3(BJ) relaxation of a complex, its vibrations, and single points in four functionals, in PySCF, 2 runs (24 atoms): 1,676 to 3,480 s each on 16 vCPUs (AMD EPYC, Intel Xeon).", "CCSD(T) in a triple-zeta basis, and MP2 in that and a quadruple-zeta one, in PySCF, 2 runs (16 to 22 atoms): 3,527 to 4,430 s each on 32 vCPUs (AMD EPYC, Intel Xeon).", "CCSD(T) in a triple-zeta basis, and MP2 in that and a quadruple-zeta one, in PySCF, 2 runs (2 to 8 atoms): 11 to 59 s each on 4 vCPUs (AMD EPYC)."]}